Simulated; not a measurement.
{"property": "migration barrier, by several methods", "host": "C", "host_structure": "diamond-cubic", "defect": "interstitial Cl", "charge": 1, "unpaired_electrons": 0, "definition": "The highest point of the lowest path that was found on which the guest can travel without end in at least one direction, counted from the defect's lowest form (a form is a relaxed local minimum), at a fixed charge and spin. As for diffusion in equilibrium, the path needn't pass through that form, though a guest that starts there has to get out of it first. The guest may take a host atom's site while that atom stays beside it (within 3.3 Å for the lowest form, unless the path has a lower one, and about 4.7 Å on the way, or 0.3 Å more in the larger cell). It leaves out the energy to form the defect, and any trapping at others. That path is r²SCAN's, for travel in all three dimensions. A rough first look in r²SCAN tried the charges +1 and −1. This one was taken as the lowest of those over part of the gap. It needn't be the stable one at a given Fermi level.", "in_every_method": "The structures are r²SCAN's, in fixed supercells on the host's r²SCAN lattice, and the other methods' values are at those. A method shares the doubts of those that it builds on. There is no zero-point, thermal or spin–orbit term, and the two functionals have no added dispersion term. The values are for supercells with no spin polarisation, and a state with opposite moments on two parts of the defect can be lower. A charged cell has a uniform background, and no correction, which would nearly cancel in a barrier.", "check_against_measurements": "The measured barriers were of guests and vacancies, mostly in silicon, all under 2.1 eV, and none of a halogen. RPA+ and CCSD(T) came no nearer than r²SCAN. The search can miss a lower form or path, which no later method would mend, and a measured barrier can include trapping or be along a harder direction.", "methods": [{"method": "r²SCAN", "program": "dft", "how": "Plane-wave PAW DFT, on the host's r²SCAN lattice, with the supercell fixed and all atoms free. Forms were relaxed from many starts and joined by climbing-image elastic bands, in r²SCAN at 420 eV, in 128 sites with one mean-value k-point. The search then went on from its low forms and hops in 432 sites with the Γ point. In all it took 58 relaxations and 68 bands in r²SCAN. r²SCAN's barrier is from single points on the deciding structures, at 520 eV with one mean-value k-point. Those runs were made earlier, and aren't among the times below.", "known_error": "It missed 20 measured barriers in covalent semiconductors by 0.11 eV on average (at worst 0.75 too low).", "barrier_eV": 0.71}, {"method": "HSE06", "program": "dft", "how": "r²SCAN's value, plus the change from r²SCAN to HSE06 in self-consistent single points, in 128 sites at 520 eV with one mean-value k-point.", "known_error": "It missed 20 measured barriers in covalent semiconductors by 0.14 eV on average (at worst 0.76 too low).", "doubts": ["Some of these results are doubtful; see the notes after them."], "barrier_eV": 0.84, "notes_on_the_results": {"doubts": ["In earlier runs, with the minimum in another orientation, r²SCAN's value in the smaller cell differed from the larger cell's by 0.24 eV. This and the later corrections are taken in the smaller cell."]}}, {"method": "RPA+ on r²SCAN's orbitals", "program": "dft", "how": "r²SCAN's value, plus the change from r²SCAN to exact exchange with random-phase correlation and a local short-range correction, evaluated once on r²SCAN's orbitals. That is for the whole cell of 128 sites at 500 eV, without the cores' correlation, at the one k-point (½, ½, 0).", "known_error": "It missed 19 measured barriers in covalent semiconductors by 0.11 eV on average (at worst 0.78 too low). Another k-point moved its change by up to 0.24 eV in a test with a small gap, and by 0.03 or less in four others.", "barrier_eV": 0.87, "each_run_with_its_scf": ["15.4 minutes on 32 vCPUs, with 23 GiB", "16.4 minutes on 32 vCPUs, with 23 GiB"]}, {"method": "RPA+ on HSE06's orbitals", "program": "dft", "how": "HSE06's value, plus the change from HSE06 to exact exchange with random-phase correlation and a local short-range correction, evaluated once on HSE06's orbitals. That is for the whole cell of 128 sites at 500 eV, without the cores' correlation, at the one k-point (½, ½, 0).", "known_error": "It missed 20 measured barriers in covalent semiconductors by 0.11 eV on average (at worst 0.77 too low). Other k-points moved its change by up to 0.05 eV in five hops in Si and Ge.", "barrier_eV": 0.87, "each_run_with_its_scf": ["19.9 minutes on 32 vCPUs, with 29 GiB", "20.5 minutes on 32 vCPUs, with 29 GiB"]}, {"method": "CCSD(T) embedded in RPA+", "program": "dft", "how": "The value in RPA+ on HSE06's orbitals, plus the change when coupled cluster with singles, doubles and perturbative triples replaces it for 62 electrons on and around 1 Cl and 9 C, in the same cell and at the same k-point. It keeps about 8 to 11 virtual natural orbitals for each occupied one, with an MP2 correction for more. The rest of the crystal stays in RPA+.", "known_error": "It missed 20 measured barriers in covalent semiconductors by 0.11 eV on average (at worst 0.73 too low). A larger region or more virtual orbitals moved it by up to 0.03 eV in five simple closed-shell hops.", "barrier_eV": 0.88, "each_run_with_its_scf_and_rpa": ["45.7 minutes on 32 vCPUs, with 37 GiB", "57.6 minutes on 32 vCPUs, with 37 GiB"]}], "warnings_in_those_runs": {"correlation_precision": "With these settings, the correlated method runs partly below double precision."}, "structures": {"about": "r²SCAN's places in the smaller cell, in Å, of the atoms near the change, at the minimum and then at the saddle, where like atoms are paired by nearness. The saddle needn't lie beside the minimum, so the arrows needn't show a single hop, and an atom's periodic image may be nearer to the guest than the place that is shown. A star marks CCSD(T)'s region.", "unit_cell_ang": [[3.56, 0.0, 0.0], [0.0, 3.56, 0.0], [0.0, 0.0, 3.56]], "supercell_ang": [[0.0, 7.12, 7.12], [7.12, 0.0, 7.12], [7.12, 7.12, 0.0]], "atoms": ["Cl* 0.00 0.00 0.00 → 0.20 0.22 0.10", "C* 1.29 0.73 0.24 → 1.61 0.52 0.12", "C* 0.04 1.53 1.07 → -0.26 1.53 1.07", "C* 1.88 1.41 -0.87 → 1.99 1.39 -0.92", "C* 1.94 -0.40 0.99 → 2.06 -0.52 0.97", "C* 0.93 2.31 1.89 → 0.87 2.22 1.79", "C* -0.88 2.25 0.03 → -0.99 2.29 0.03", "C* -0.24 -0.76 -1.28 → -0.29 -0.68 -1.13", "C* -0.92 0.46 1.87 → -1.01 0.48 1.88", "C* -1.06 -1.55 -0.05 → -1.03 -1.47 -0.05", "C 2.75 0.45 1.86 → 2.78 0.42 1.86", "C 2.73 2.27 0.02 → 2.76 2.28 0.00", "C -1.87 -0.49 0.92 → -1.86 -0.46 0.90", "C -0.99 0.37 -1.93 → -1.00 0.40 -1.86", "C 2.67 0.43 -1.76 → 2.74 0.44 -1.80", "C 2.68 -1.33 0.02 → 2.77 -1.40 0.02", "C -1.79 3.11 0.90 → -1.84 3.14 0.91", "C 0.00 3.13 2.72 → -0.02 3.12 2.69", "C -1.80 1.33 2.71 → -1.85 1.34 2.73", "C 3.60 1.34 0.92 → 3.63 1.34 0.92", "C -1.78 1.29 -0.89 → -1.84 1.32 -0.89", "C 0.89 -1.32 1.78 → 0.92 -1.33 1.77", "C 1.80 3.15 0.92 → 1.78 3.10 0.89", "C 1.81 1.35 2.73 → 1.78 1.31 2.67", "C -0.03 -2.27 0.88 → -0.01 -2.24 0.87", "C 3.57 -0.45 -0.88 → 3.61 -0.47 -0.89", "C 0.00 3.11 -0.87 → -0.01 3.10 -0.86", "C 0.88 2.21 -1.75 → 0.90 2.18 -1.73", "C 0.88 -1.44 -1.87 → 0.88 -1.37 -1.79", "C 0.00 -0.45 2.70 → -0.01 -0.43 2.67", "C -0.90 4.00 1.79 → -0.91 4.00 1.80", "C -2.68 2.21 1.79 → -2.71 2.22 1.80", "C -0.90 2.21 3.58 → -0.91 2.22 3.58", "C -2.70 0.42 0.01 → -2.72 0.43 0.01", "C 0.89 4.00 0.02 → 0.88 3.99 0.01", "C 0.89 0.44 3.59 → 0.88 0.44 3.57", "C 4.46 0.44 0.02 → 4.48 0.43 0.01", "C 1.76 -2.23 -0.88 → 1.78 -2.23 -0.86", "C 1.77 -0.46 -2.67 → 1.78 -0.44 -2.65", "C -0.01 1.30 -2.68 → -0.01 1.30 -2.65", "C -1.88 -2.34 -0.92 → -1.87 -2.30 -0.89", "C 0.88 -3.14 0.00 → 0.88 -3.13 0.01"]}, "run_times": ["r²SCAN single point, in the DFT code, 3 runs (129 atoms): 8 to 9 s each on 16 vCPUs (AMD EPYC).", "HSE06 single point, in the DFT code, 2 runs (129 atoms): 31 to 33 s each on 16 vCPUs (AMD EPYC).", "RPA+ single point on r²SCAN's orbitals, in the DFT code, 2 runs (129 atoms): 926 to 987 s each on 32 vCPUs (AMD EPYC).", "RPA+ single point on HSE06's orbitals, in the DFT code, 2 runs (129 atoms): 1,192 to 1,231 s each on 32 vCPUs (AMD EPYC).", "CCSD(T) within RPA+ single point on HSE06's orbitals, in the DFT code, 2 runs (129 atoms): 2,742 to 3,460 s each on 32 vCPUs (AMD EPYC)."]}